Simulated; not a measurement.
{"material": "P4/mbm YB₄(110) on Fm-3m CaF₂(111)", "family": "metals on semiconductors and insulators", "design": {"substrate": "CaF2", "film": "YB4", "fit": 1}, "method": "One abrupt interface between two stoichiometric slabs in vacuum, at 0 K, with the film strained to the substrate. Indices are on the axes of each space group's standard setting. Each crystal was relaxed beforehand in r²SCAN+rVV10 in VASP. The learned potential PET-MAD ranked its faces and endings, and with D3 chose the arrangement, and but for magnetic metals and some other magnets set the film's thinning and inner displacements and each slab's far face, which DFT holds as they are. r²SCAN+rVV10 in our DFT code (PAW, 480 eV, dipole correction) relaxed up to 6 Å on each side of the interface, and the same atoms of each slab alone, for up to three pairs of endings. The values are those of the pair with the highest work of separation less the cost of its two cuts, which is the potential's less what the bare slabs gain in DFT. Band edges are those of the unstrained bulk crystals in HSE06, plus any spin–orbit shift from r²SCAN in VASP, lined up by the atoms' potentials in each slab's middle, and followed to the interface along any field there.", "check_against_measurements": {"summary": "The barriers were compared with published measurements on 249 pairs, whatever face was measured and with a pair's two barriers related by its measured gap, and were 0.45 eV off for electrons and 0.53 for holes (root mean square), with the largest misses on wide gaps. Their differences between two substrates under one metal beat predicting none, though for electrons only narrowly without the gaps of over 5 eV, but those between two metals on one substrate didn't: they were 0.44 eV off against 0.38, though 70% of those measured at 0.2 eV or more had the right sign. The works were compared with those of 62 pairs, mostly from liquid drops on ceramics or glass and then raised by 28% (the median by which the solid metals' calculated surface energies exceed their liquids' measured surface tensions), and were 0.76 J/m² too high on average, most of all on nitrides, SiC and diamond, and their differences were worse than predicting none (1.04 against 0.54 J/m²). The dipole is unchecked. Where two metals' barriers were calculated to differ by 0.65 eV or more, the measured difference was typically a third of that, so a ranking of metals is the calculation's, and may not hold in real contacts. The 25 electron barriers that were calculated at 0.6 eV or less, with 1.5 eV or more for holes, were 0.5 eV too low on average. About a fifth of the library was added after this comparison: most of its magnets, ordered alloys and semimetals, every crystal of over 24 atoms, and those with Pr, Nd or a noble gas. Eleven electron barriers with those metals, seven of them Cr's, were then 0.77 eV off, or 0.43 without Cr on BN, which was 2.2 eV too low. Three more were stopped unfinished.", "properties": {"electron barrier": {"bar": "missed, with an error in a change of substrate of 0.63 eV, against a bar of 0.40 and 1.31 for predicting no change", "least_change_taken_as_resolved": "0.65 eV"}, "hole barrier": {"bar": "missed, with an error in a change of substrate of 0.80 eV, against a bar of 0.40 and 1.71 for predicting no change", "least_change_taken_as_resolved": "0.8 eV"}}, "failed": {"a barrier's change between two metals on one substrate": "an error of 0.44 eV, against a bar of 0.40 and 0.38 for predicting no change", "work of separation": "an error in a change of 1.04 J/m², against a bar of 0.45 and 0.54 for predicting no change"}}, "known_limit": "Against measurements of liquid metals on crystals with a gap, this method's works of separation did worse than predicting no change. They are those of ideal, clean faces, and can be many times the measured ones, above all on diamond, SiC and nitrides. Our DFT code often warns that a k-mesh, which is shifted off Γ, lacks the crystal's symmetry. For 107 bulk crystals with that warning, the HSE06 gaps were within 0.1 eV of VASP's. Its effect on the slabs is untested.", "warnings": ["Nothing tests how far the two crystals would react in time, or whether this interface could be grown. Other faces, endings or oxygen contents can give very different values."], "substrate": {"formula": "CaF2", "space_group": "Fm-3m", "lattice_lengths_A": [5.427, 5.427, 5.427], "face": "(111)", "cells_in_the_ending": 1, "outer_planes_before_relaxing": "F, Ca at 0.8 Å, F at 1.6 Å", "on_the_relaxed_bare_face": "each element's outermost atom lies at a depth of 0.0 Å for F and 0.8 Å for Ca", "hse06_gap_eV": 9.49, "r2scan_rvv10_gap_without_spin_orbit_coupling_eV": 7.94, "spin_orbit_coupling_included": false, "bare_ionisation_energy_eV": 9.65, "bare_electron_affinity_eV": 0.16}, "film": {"formula": "YB4", "space_group": "P4/mbm", "lattice_lengths_A": [7.096, 7.096, 4.013], "face": "(110)", "cells_in_the_ending": 1, "outer_planes_before_relaxing": "B, B₂ at 0.6 Å, YB₂ at 0.9 Å, B₄ at 1.6 Å", "on_the_relaxed_bare_face": "each element's outermost atom lies at a depth of 0.0 Å for B and 0.2 Å for Y", "note": "The lattice lengths are the unstrained crystal's, and the bare levels the strained film's.", "bare_work_function_eV": 4.85}, "fit": "2 cells of YB₄(110) on 6 of CaF₂(111), with [001] along [10-1], in 76.5 Å² and 228 atoms; the film is strained by −0.7% and −4.4% in the plane and +0.8% along its normal", "values": {"electron_barrier_eV": 2.91, "hole_barrier_eV": 6.58, "work_of_separation_J_per_m2": 0.85, "shortest_distance_across_A": 1.49, "interface_dipole_eV": 1.78}, "standard_errors": {"work_of_separation_J_per_m2": 0.03, "electron_barrier_eV": 0.38, "hole_barrier_eV": 0.38, "interface_dipole_eV": 0.56, "shortest_distance_across_A": 0.42}, "definitions": {"electron_barrier_eV": "The substrate's conduction edge less the Fermi level.", "hole_barrier_eV": "The Fermi level less the substrate's valence edge.", "work_of_separation_J_per_m2": "The energy to part the interface into two relaxed slabs, with the film still strained.", "shortest_distance_across_A": "The shortest distance between an atom of the substrate and one of the film.", "interface_dipole_eV": "How far joining raises the film's levels against the substrate's, from where a common vacuum level puts them.", "standard_errors": "Rough allowances for tied endings, a field in a slab, charge in r²SCAN's bands or a semimetal's gap on the k-mesh. They aren't statistical, and leave out the method's own error."}, "search": ["the learned potential PET-MAD, with D3's dispersion, relaxed 32 placings of 2 pairs of endings, and has a work of separation of 1.20 J/m² for this one", "CaF₂ ends, before relaxing and in one cell of its face, in F, Ca at 0.8 Å, F at 1.6 Å", "YB₄ ends, before relaxing and in one cell of its face, in B, B₂ at 0.6 Å, YB₂ at 0.9 Å, B₄ at 1.6 Å"], "other_endings": ["in the same DFT with YB₄ ending in Y₂B₂, B at 0.9 Å, B₂ at 1.4 Å, YB₂ at 1.8 Å, which ranks 0.10 J/m² behind: electron barrier 2.14 eV, hole barrier 7.35 eV, dipole +0.66 eV and work of separation 0.79 J/m², with a bare work function of 2.96 eV for YB₄ and Y–F nearest across (its joined cell's furthest atom, of F, moved 0.48 Å)", "another pair of endings ties with the first, in this ranking or in the potential's alone, so its values could have come first"], "bonding": "shortest distance across 1.49 Å (B–F, the film's atom first); contacts within 1.17 times their covalent radii and 0.7 Å of both atoms' shortest: B–F 2.6 per nm² at 1.49 Å, Y–F 2.6 per nm² at 2.34 Å, B–Ca 5.2 per nm² at 2.86–2.95 Å", "structure": {"cell_A": [[3.837, 0.0, 0.0], [0.0, 19.94, 0.0], [0.0, 0.0, 48.0]], "symbols": "F Ca F F Ca F F Ca F F Ca F F Ca F F Ca F F Ca F F Ca F F Ca F F Ca F F Ca F F Ca F F Ca F F Ca F F Ca F F Ca F F Ca F F Ca F F Ca F F Ca F F Ca F F Ca F F Ca F F Ca F F Ca F F Ca F F Ca F F Ca F F Ca F F Ca F F Ca F F Ca F F Ca F F Ca F F Ca F F Ca F Y Y B B B B B B B Y B B B B Y B B B B B Y Y B B B B B B B Y B B B B Y B B B B B Y Y B B B B B B B Y B B B B Y B B B B B Y Y B B B B B B B Y B B B B Y B B B B B Y Y B B B B B B B Y B B B B Y B B B B B Y Y B B B B B B B Y B B B B Y B B B B B", "substrate_atoms": 108, "positions_from_the_learned_potential_A": [[0.0, 0.0, 7.42], [1.92, 1.11, 8.23], [0.0, 2.22, 9.02], [1.92, 1.11, 10.56], [3.83, 2.21, 11.35], [0.0, 19.94, 12.13], [0.0, 2.22, 13.71], [0.0, 0.0, 14.49], [1.92, 1.11, 15.27], [0.0, 0.0, 16.84], [1.92, 1.11, 17.62], [0.0, 2.22, 18.41], [1.83, 1.11, 19.97], [3.72, 2.21, 20.7], [3.7, 0.1, 21.57], [3.48, 2.12, 23.78], [3.56, 19.81, 23.8], [1.53, 0.12, 25.25], [1.92, 3.33, 7.42], [0.0, 4.43, 8.23], [1.92, 5.54, 9.02], [0.0, 4.43, 10.56], [1.92, 5.54, 11.35], [1.92, 3.32, 12.13], [1.92, 5.54, 13.71], [1.92, 3.32, 14.49], [0.0, 4.43, 15.27], [1.92, 3.32, 16.84], [3.84, 4.43, 17.62], [1.92, 5.54, 18.41], [3.77, 4.41, 20.09], [1.85, 5.55, 20.79], [1.75, 3.1, 21.79], [1.71, 5.41, 23.09], [1.52, 3.42, 24.13], [3.32, 4.68, 24.88], [0.0, 6.65, 7.42], [1.92, 7.75, 8.23], [0.0, 8.86, 9.02], [1.92, 7.75, 10.56], [3.83, 8.86, 11.35], [0.0, 6.64, 12.13], [0.0, 8.86, 13.71], [3.84, 6.65, 14.49], [1.92, 7.75, 15.27], [3.84, 6.65, 16.84], [1.92, 7.75, 17.62], [0.0, 8.86, 18.41], [1.92, 7.76, 20.02], [0.04, 8.86, 20.69], [3.76, 6.67, 21.61], [0.24, 8.94, 23.0], [0.17, 6.74, 24.0], [2.14, 7.78, 24.48], [1.92, 9.97, 7.42], [0.0, 11.08, 8.23], [1.92, 12.19, 9.02], [0.0, 11.08, 10.56], [1.92, 12.18, 11.35], [1.92, 9.97, 12.13], [1.92, 12.19, 13.71], [1.92, 9.97, 14.49], [0.0, 11.08, 15.27], [1.92, 9.97, 16.84], [3.84, 11.08, 17.62], [1.92, 12.19, 18.41], [0.09, 11.08, 19.97], [2.03, 12.18, 20.69], [2.05, 10.07, 21.57], [2.28, 12.09, 23.78], [2.2, 9.84, 23.8], [0.38, 10.08, 25.25], [0.0, 13.3, 7.42], [1.92, 14.4, 8.23], [0.0, 15.51, 9.02], [1.92, 14.4, 10.56], [3.83, 15.51, 11.35], [0.0, 13.29, 12.13], [0.0, 15.51, 13.71], [3.84, 13.29, 14.49], [1.92, 14.4, 15.27], [3.84, 13.29, 16.84], [1.92, 14.4, 17.62], [0.0, 15.51, 18.41], [1.99, 14.38, 20.09], [0.06, 15.52, 20.79], [0.17, 13.08, 21.78], [0.21, 15.38, 23.09], [0.4, 13.39, 24.12], [2.45, 14.64, 24.88], [1.92, 16.62, 7.42], [0.0, 17.72, 8.23], [1.92, 18.83, 9.02], [0.0, 17.72, 10.56], [1.92, 18.83, 11.35], [1.92, 16.61, 12.13], [1.92, 18.83, 13.71], [1.92, 16.62, 14.49], [0.0, 17.72, 15.27], [1.92, 16.62, 16.84], [3.84, 17.72, 17.62], [1.92, 18.83, 18.41], [3.84, 17.73, 20.02], [1.88, 18.83, 20.69], [2.0, 16.64, 21.61], [1.68, 18.9, 23.0], [1.75, 16.71, 24.0], [3.62, 17.75, 24.49], [2.89, 13.01, 40.58], [2.89, 16.8, 40.58], [0.96, 10.71, 40.56], [0.97, 9.13, 40.55], [0.95, 14.9, 39.81], [0.97, 8.08, 39.29], [0.97, 11.76, 39.29], [0.97, 16.31, 38.89], [0.97, 13.49, 38.89], [2.89, 9.92, 38.8], [2.11, 17.39, 38.17], [3.67, 17.39, 38.17], [3.67, 12.41, 38.17], [2.11, 12.41, 38.17], [2.89, 14.9, 37.54], [0.97, 8.49, 37.45], [0.97, 11.35, 37.46], [0.97, 16.72, 37.08], [0.97, 13.09, 37.08], [0.97, 9.92, 36.54], [2.89, 8.1, 35.65], [2.89, 11.74, 35.65], [0.97, 15.79, 35.65], [0.97, 14.01, 35.65], [0.97, 9.92, 34.76], [0.97, 13.09, 34.21], [0.97, 16.72, 34.21], [0.97, 11.34, 33.82], [0.97, 8.49, 33.82], [2.89, 14.9, 33.79], [2.1, 12.41, 33.12], [3.67, 12.41, 33.12], [3.67, 17.39, 33.12], [2.1, 17.39, 33.12], [2.89, 9.92, 32.45], [0.97, 13.48, 32.42], [0.97, 16.33, 32.42], [0.97, 11.73, 32.03], [0.97, 8.1, 32.03], [0.96, 14.9, 31.48], [2.85, 13.08, 30.57], [2.89, 16.73, 30.56], [0.95, 10.8, 30.6], [0.95, 9.03, 30.59], [0.95, 14.9, 29.72], [0.94, 8.09, 29.14], [0.91, 11.74, 29.17], [0.98, 16.31, 28.76], [0.9, 13.5, 28.77], [2.84, 9.91, 28.73], [2.12, 17.34, 28.05], [3.69, 17.35, 28.03], [3.6, 12.44, 28.08], [2.03, 12.44, 28.06], [2.8, 14.88, 27.13], [0.93, 8.43, 27.35], [0.9, 11.37, 27.43], [0.98, 16.67, 26.97], [0.87, 13.08, 26.97], [0.8, 9.93, 26.67], [2.89, 3.04, 40.58], [2.89, 6.83, 40.58], [0.96, 0.74, 40.56], [0.97, 19.1, 40.55], [0.95, 4.93, 39.81], [0.97, 18.05, 39.29], [0.97, 1.79, 39.29], [0.97, 6.34, 38.89], [0.97, 3.52, 38.89], [2.89, 19.89, 38.8], [2.11, 7.42, 38.17], [3.67, 7.42, 38.17], [3.67, 2.44, 38.17], [2.11, 2.44, 38.17], [2.89, 4.93, 37.54], [0.97, 18.45, 37.45], [0.97, 1.38, 37.46], [0.97, 6.75, 37.08], [0.97, 3.12, 37.08], [0.97, 19.89, 36.54], [2.89, 18.07, 35.65], [2.89, 1.77, 35.65], [0.97, 5.82, 35.65], [0.97, 4.04, 35.65], [0.97, 19.89, 34.76], [0.97, 3.12, 34.21], [0.97, 6.75, 34.21], [0.97, 1.37, 33.82], [0.97, 18.46, 33.82], [2.89, 4.93, 33.79], [2.1, 2.44, 33.12], [3.67, 2.44, 33.12], [3.67, 7.42, 33.12], [2.1, 7.42, 33.12], [2.89, 19.89, 32.45], [0.97, 3.51, 32.42], [0.97, 6.36, 32.42], [0.97, 1.76, 32.03], [0.97, 18.07, 32.03], [0.97, 4.93, 31.48], [2.92, 3.11, 30.57], [2.88, 6.76, 30.56], [0.98, 0.83, 30.6], [0.98, 19.0, 30.58], [0.98, 4.93, 29.72], [0.99, 18.06, 29.14], [1.02, 1.77, 29.18], [0.95, 6.34, 28.76], [1.03, 3.53, 28.77], [2.93, 19.88, 28.73], [2.08, 7.39, 28.03], [3.65, 7.37, 28.05], [3.74, 2.48, 28.06], [2.17, 2.47, 28.08], [2.97, 4.91, 27.13], [1.0, 18.4, 27.35], [1.03, 1.41, 27.43], [0.95, 6.7, 26.97], [1.06, 3.11, 26.98], [1.13, 19.9, 26.67]], "relaxed_positions_A": [[0.0, 0.0, 7.42], [1.92, 1.11, 8.23], [0.0, 2.22, 9.02], [1.92, 1.11, 10.56], [3.83, 2.21, 11.35], [0.0, 19.94, 12.13], [0.0, 2.22, 13.71], [0.0, 0.0, 14.49], [1.92, 1.11, 15.27], [0.0, 0.0, 16.84], [1.92, 1.11, 17.62], [0.0, 2.22, 18.41], [1.83, 1.11, 19.94], [3.72, 2.23, 20.74], [3.71, 0.08, 21.5], [3.5, 2.14, 23.53], [3.56, 19.83, 23.77], [1.53, 0.14, 25.17], [1.92, 3.33, 7.42], [0.0, 4.43, 8.23], [1.92, 5.54, 9.02], [0.0, 4.43, 10.56], [1.92, 5.54, 11.35], [1.92, 3.32, 12.13], [1.92, 5.54, 13.71], [1.92, 3.32, 14.49], [0.0, 4.43, 15.27], [1.92, 3.32, 16.84], [3.84, 4.43, 17.62], [1.92, 5.54, 18.41], [3.77, 4.41, 20.01], [1.85, 5.54, 20.81], [1.77, 3.19, 21.67], [1.66, 5.41, 23.05], [1.5, 3.44, 24.12], [3.33, 4.65, 24.77], [0.0, 6.65, 7.42], [1.92, 7.75, 8.23], [0.0, 8.86, 9.02], [1.92, 7.75, 10.56], [3.83, 8.86, 11.35], [0.0, 6.64, 12.13], [0.0, 8.86, 13.71], [3.84, 6.65, 14.49], [1.92, 7.75, 15.27], [3.84, 6.65, 16.84], [1.92, 7.75, 17.62], [0.0, 8.86, 18.41], [1.92, 7.76, 19.96], [0.04, 8.85, 20.7], [3.75, 6.68, 21.56], [0.23, 8.95, 22.95], [0.19, 6.75, 24.05], [2.14, 7.79, 24.39], [1.92, 9.97, 7.42], [0.0, 11.08, 8.23], [1.92, 12.19, 9.02], [0.0, 11.08, 10.56], [1.92, 12.18, 11.35], [1.92, 9.97, 12.13], [1.92, 12.19, 13.71], [1.92, 9.97, 14.49], [0.0, 11.08, 15.27], [1.92, 9.97, 16.84], [3.84, 11.08, 17.62], [1.92, 12.19, 18.41], [0.09, 11.08, 19.94], [2.04, 12.2, 20.74], [2.04, 10.05, 21.51], [2.26, 12.11, 23.53], [2.2, 9.86, 23.77], [0.39, 10.11, 25.18], [0.0, 13.3, 7.42], [1.92, 14.4, 8.23], [0.0, 15.51, 9.02], [1.92, 14.4, 10.56], [3.83, 15.51, 11.35], [0.0, 13.29, 12.13], [0.0, 15.51, 13.71], [3.84, 13.29, 14.49], [1.92, 14.4, 15.27], [3.84, 13.29, 16.84], [1.92, 14.4, 17.62], [0.0, 15.51, 18.41], [1.99, 14.38, 20.01], [0.07, 15.51, 20.81], [0.15, 13.16, 21.67], [0.26, 15.38, 23.05], [0.42, 13.41, 24.12], [2.43, 14.62, 24.77], [1.92, 16.62, 7.42], [0.0, 17.72, 8.23], [1.92, 18.83, 9.02], [0.0, 17.72, 10.56], [1.92, 18.83, 11.35], [1.92, 16.61, 12.13], [1.92, 18.83, 13.71], [1.92, 16.62, 14.49], [0.0, 17.72, 15.27], [1.92, 16.62, 16.84], [3.84, 17.72, 17.62], [1.92, 18.83, 18.41], [3.84, 17.73, 19.96], [1.88, 18.82, 20.7], [2.01, 16.65, 21.56], [1.69, 18.92, 22.95], [1.73, 16.72, 24.05], [3.62, 17.76, 24.39], [2.88, 13.02, 40.54], [2.88, 16.8, 40.54], [0.96, 10.71, 40.52], [0.96, 9.14, 40.51], [0.95, 14.91, 39.77], [0.96, 8.08, 39.25], [0.96, 11.76, 39.25], [0.96, 16.32, 38.85], [0.96, 13.5, 38.85], [2.88, 9.92, 38.76], [2.1, 17.4, 38.13], [3.66, 17.4, 38.13], [3.66, 12.42, 38.13], [2.1, 12.42, 38.13], [2.88, 14.91, 37.5], [0.96, 8.49, 37.42], [0.96, 11.36, 37.42], [0.96, 16.72, 37.04], [0.96, 13.09, 37.04], [0.96, 9.92, 36.5], [2.88, 8.1, 35.61], [2.88, 11.74, 35.61], [0.96, 15.8, 35.61], [0.96, 14.02, 35.61], [0.96, 9.92, 34.73], [0.96, 13.09, 34.17], [0.96, 16.72, 34.17], [0.96, 11.35, 33.78], [0.96, 8.49, 33.78], [2.88, 14.91, 33.76], [2.1, 12.41, 33.08], [3.67, 12.41, 33.08], [3.66, 17.4, 33.08], [2.1, 17.4, 33.08], [2.88, 9.92, 32.41], [0.96, 13.48, 32.38], [0.96, 16.33, 32.38], [0.96, 11.74, 31.99], [0.96, 8.11, 31.99], [0.95, 14.91, 31.43], [2.85, 13.08, 30.56], [2.89, 16.74, 30.54], [0.95, 10.8, 30.56], [0.95, 9.04, 30.54], [0.95, 14.91, 29.69], [0.95, 8.09, 29.08], [0.91, 11.75, 29.12], [0.97, 16.32, 28.72], [0.9, 13.49, 28.73], [2.83, 9.92, 28.73], [2.12, 17.35, 27.98], [3.68, 17.36, 27.96], [3.59, 12.45, 28.03], [2.03, 12.45, 27.99], [2.79, 14.88, 27.07], [0.93, 8.44, 27.27], [0.88, 11.38, 27.36], [0.97, 16.68, 26.9], [0.86, 13.08, 26.92], [0.77, 9.94, 26.6], [2.88, 3.05, 40.54], [2.88, 6.83, 40.54], [0.96, 0.74, 40.52], [0.96, 19.11, 40.51], [0.95, 4.94, 39.77], [0.96, 18.05, 39.25], [0.96, 1.79, 39.25], [0.96, 6.35, 38.85], [0.96, 3.53, 38.85], [2.88, 19.89, 38.76], [2.1, 7.43, 38.13], [3.66, 7.43, 38.13], [3.66, 2.45, 38.13], [2.1, 2.45, 38.13], [2.88, 4.94, 37.5], [0.96, 18.46, 37.42], [0.96, 1.39, 37.42], [0.96, 6.75, 37.04], [0.96, 3.12, 37.04], [0.96, 19.89, 36.5], [2.88, 18.07, 35.61], [2.88, 1.77, 35.61], [0.96, 5.83, 35.61], [0.96, 4.05, 35.61], [0.96, 19.89, 34.73], [0.96, 3.12, 34.17], [0.96, 6.75, 34.17], [0.96, 1.38, 33.78], [0.96, 18.46, 33.78], [2.88, 4.94, 33.76], [2.1, 2.44, 33.08], [3.67, 2.44, 33.08], [3.66, 7.43, 33.08], [2.1, 7.43, 33.08], [2.88, 19.89, 32.41], [0.96, 3.51, 32.38], [0.96, 6.36, 32.38], [0.96, 1.77, 31.99], [0.96, 18.08, 31.99], [0.97, 4.94, 31.43], [2.91, 3.11, 30.56], [2.88, 6.77, 30.54], [0.98, 0.83, 30.56], [0.98, 19.01, 30.54], [0.98, 4.94, 29.69], [0.98, 18.06, 29.08], [1.02, 1.78, 29.12], [0.96, 6.35, 28.72], [1.02, 3.52, 28.73], [2.93, 19.89, 28.73], [2.08, 7.39, 27.96], [3.65, 7.38, 27.98], [3.73, 2.48, 27.99], [2.17, 2.48, 28.03], [2.97, 4.91, 27.07], [1.0, 18.41, 27.27], [1.04, 1.41, 27.36], [0.96, 6.71, 26.9], [1.07, 3.11, 26.92], [1.15, 19.91, 26.6]], "largest_force_eV_per_A": 0.079}, "run_times": ["structure search with the learned potential PET-MAD and D3 (228 atoms): 514 s on 16 vCPUs (AMD EPYC).", "r²SCAN+rVV10 potentials and edges of a bulk crystal in our DFT code (3 atoms): 9 s on 16 vCPUs (Intel Xeon).", "HSE06 band edges of a bulk crystal in our DFT code (3 atoms): 5 s on 16 vCPUs (Intel Xeon).", "r²SCAN+rVV10 relaxation of a slab in our DFT code, 5 runs (108 to 228 atoms): 87 to 1,526 s each on 16 vCPUs (AMD EPYC, Intel Xeon).", "r²SCAN+rVV10 single point of a slab in our DFT code, 5 runs (108 to 228 atoms): 91 to 440 s each on 16 vCPUs (AMD EPYC, Intel Xeon)."]}